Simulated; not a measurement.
{"material": "Pnma MoO₃(100) on Fdd2 Sr₃P₄(010)", "family": "junctions of semiconductors and insulators", "design": {"substrate": "Sr3P4", "film": "MoO3", "fit": 1}, "method": "One abrupt interface between two stoichiometric slabs in vacuum, at 0 K, with the film strained to the substrate. Indices are on the axes of each space group's standard setting. Each crystal was relaxed beforehand in r²SCAN+rVV10 in VASP. The learned potential PET-MAD ranked its faces and endings, and with D3 chose the arrangement, and but for magnetic metals and some other magnets set the film's thinning and inner displacements and each slab's far face, which DFT holds as they are. r²SCAN+rVV10 in our DFT code (PAW, 480 eV, dipole correction) relaxed up to 6 Å on each side of the interface, and the same atoms of each slab alone, for up to three pairs of endings. The values are those of the pair with the highest work of separation less the cost of its two cuts, which is the potential's less what the bare slabs gain in DFT. Band edges are those of the unstrained bulk crystals in HSE06, plus any spin–orbit shift from r²SCAN in VASP, lined up by the atoms' potentials in each slab's middle, and followed to the interface along any field there.", "check_against_measurements": {"summary": "The valence offsets were compared with published measurements on 103 pairs, whatever face was measured, and the conduction offsets on 40, many of them derived from measured gaps. They were 0.91 and 0.93 eV off (root mean square). Half of the valence offsets were within 0.38 eV, but 19 missed by over 1 eV, and the worst by 3.9 eV. Sorted afterwards, those with a face that is said to be made neutral by a partly filled plane, or with a warning of a field, did no better than predicting no change, and those with a gap of over 6 eV were about 1.2 eV off. The work and the dipole are unchecked. About a fifth of the library was added after this comparison: most of its magnets, ordered alloys and semimetals, every crystal of over 24 atoms, and those with Pr, Nd or a noble gas.", "properties": {"valence offset": {"bar": "missed, with a mean error in a change of 0.92 eV, against a bar of 0.35 and 1.76 for predicting no change", "least_change_taken_as_resolved": "0.95 eV"}, "conduction offset": {"bar": "missed, with a mean error in a change of 0.70 eV, against a bar of 0.35 and 1.42 for predicting no change", "least_change_taken_as_resolved": "0.95 eV"}}}, "known_limit": "Our DFT code often warns that a k-mesh, which is shifted off Γ, lacks the crystal's symmetry. For 107 bulk crystals with that warning, the HSE06 gaps were within 0.1 eV of VASP's. Its effect on the slabs is untested.", "warnings": ["Nothing tests how far the two crystals would react in time, or whether this interface could be grown. Other faces, endings or oxygen contents can give very different values."], "caution": "Some of these results are doubtful; see the notes after them.", "substrate": {"formula": "Sr3P4", "space_group": "Fdd2", "lattice_lengths_A": [14.271, 17.356, 5.837], "face": "(010)", "cells_in_the_ending": 1, "outer_planes_before_relaxing": "SrP, SrP₂ at 1.4 Å, SrP at 2.8 Å", "on_the_relaxed_bare_face": "each element's outermost atom lies at a depth of 0.0 Å for Sr and 0.0 Å for P", "hse06_gap_eV": 1.5, "r2scan_rvv10_gap_without_spin_orbit_coupling_eV": 1.08, "spin_orbit_coupling_included": true, "bare_ionisation_energy_eV": 3.76, "bare_electron_affinity_eV": 2.26}, "film": {"formula": "MoO3", "space_group": "Pnma", "lattice_lengths_A": [13.616, 3.687, 3.901], "face": "(100)", "cells_in_the_ending": 1, "outer_planes_before_relaxing": "O, MoO at 1.8 Å, O at 2.2 Å", "on_the_relaxed_bare_face": "each element's outermost atom lies at a depth of 0.0 Å for O and 1.7 Å for Mo", "note": "The lattice lengths are the unstrained crystal's, and the bare levels the strained film's.", "hse06_gap_eV": 3.2, "r2scan_rvv10_gap_without_spin_orbit_coupling_eV": 2.25, "spin_orbit_coupling_included": true, "bare_ionisation_energy_eV": 9.51, "bare_electron_affinity_eV": 6.31}, "fit": "6 cells of MoO₃(100) on 2 of Sr₃P₄(010), with [001] along [101], in 83.3 Å² and 228 atoms; the film is strained by +0.9% and −4.3% in the plane and +2.6% along its normal", "values": {"valence_offset_eV": -2.14, "conduction_offset_eV": -0.43, "work_of_separation_J_per_m2": 1.13, "shortest_distance_across_A": 2.4, "interface_dipole_eV": 3.61, "alignment": "staggered (type II), with the lower conduction edge in MoO₃ and the higher valence edge in Sr₃P₄"}, "standard_errors": {}, "definitions": {"valence_offset_eV": "The film's valence edge less the substrate's.", "conduction_offset_eV": "The film's conduction edge less the substrate's.", "work_of_separation_J_per_m2": "The energy to part the interface into two relaxed slabs, with the film still strained.", "shortest_distance_across_A": "The shortest distance between an atom of the substrate and one of the film.", "interface_dipole_eV": "How far joining raises the film's levels against the substrate's, from where a common vacuum level puts them."}, "search": ["the learned potential PET-MAD, with D3's dispersion, relaxed 32 placings, and has a work of separation of 1.20 J/m² for this one", "Sr₃P₄ ends, before relaxing and in one cell of its face, in SrP, SrP₂ at 1.4 Å, SrP at 2.8 Å", "MoO₃ ends, before relaxing and in one cell of its face, in O, MoO at 1.8 Å, O at 2.2 Å"], "other_endings": [], "bonding": "shortest distance across 2.40 Å (O–Sr, the film's atom first); contacts within 1.17 times their covalent radii and 0.7 Å of both atoms' shortest: O–Sr 10.8 per nm² at 2.40–2.59 Å", "structure": {"cell_A": [[2.919, 7.136, 0.0], [-8.756, 7.136, 0.0], [0.0, 0.0, 60.48]], "symbols": "Sr P P Sr P P Sr Sr P P Sr P P Sr Sr P P Sr P P Sr Sr P P Sr P P Sr Sr P P Sr P P Sr Sr P P Sr P P Sr Sr P P Sr P P Sr Sr P P Sr P P Sr Sr P P Sr P P Sr Sr P P Sr P P Sr Sr P P Sr P P Sr Sr P P Sr P P Sr O Mo O O O O Mo O O Mo O O O O Mo O O Mo O O O O Mo O O Mo O O O O Mo O O Mo O O O O Mo O O Mo O O O O Mo O O Mo O O O O Mo O O Mo O O O O Mo O O Mo O O O O Mo O O Mo O O O O Mo O O Mo O O O O Mo O O Mo O O O O Mo O O Mo O O O O Mo O O Mo O O O O Mo O O Mo O O O O Mo O O Mo O O O O Mo O O Mo O O O O Mo O O Mo O O O O Mo O", "substrate_atoms": 84, "positions_from_the_learned_potential_A": [[-0.11, 0.2, 7.02], [-5.95, 8.42, 7.0], [-7.28, 9.61, 8.31], [-4.4, 10.61, 8.5], [1.49, 4.75, 8.21], [-5.9, 12.97, 9.65], [-0.03, 7.07, 9.76], [-7.28, 10.68, 11.24], [-4.42, 9.38, 11.34], [-5.85, 8.29, 12.66], [-2.94, 7.14, 12.68], [-0.01, 5.98, 12.7], [1.4, 4.88, 14.01], [-1.45, 3.6, 14.09], [-5.83, 7.17, 15.6], [-0.06, 1.31, 15.68], [-4.39, 9.55, 17.0], [1.44, 3.57, 17.02], [-1.47, 4.72, 17.03], [-0.06, 5.83, 18.35], [-5.83, 14.24, 18.43], [-4.37, 10.67, 19.94], [-7.35, 9.39, 20.02], [-0.01, 1.15, 21.33], [-5.86, 7.14, 21.35], [-5.85, 13.12, 21.37], [-1.51, 4.88, 22.69], [1.47, 3.6, 22.77], [0.01, 0.03, 24.28], [-5.89, 8.44, 24.36], [-7.31, 9.55, 25.67], [-4.4, 10.7, 25.69], [1.45, 4.72, 25.71], [-5.91, 12.94, 26.99], [0.06, 7.15, 27.22], [-7.26, 10.64, 28.58], [-4.34, 9.45, 28.82], [-5.88, 8.35, 29.92], [-2.93, 7.28, 30.4], [0.01, 6.17, 30.21], [1.43, 4.92, 31.11], [-1.57, 3.9, 31.6], [-3.03, 7.34, 7.02], [-0.11, 8.42, 7.0], [-1.44, 9.61, 8.31], [-1.49, 3.48, 8.5], [-4.35, 4.75, 8.21], [-2.98, 5.84, 9.65], [-5.87, 7.07, 9.76], [-1.44, 10.68, 11.24], [-1.51, 2.25, 11.34], [-0.01, 8.29, 12.66], [2.9, 7.14, 12.68], [-5.85, 5.98, 12.7], [-4.43, 4.88, 14.01], [-4.37, 10.74, 14.09], [0.01, 7.17, 15.6], [-2.97, 8.44, 15.68], [-1.47, 2.42, 17.0], [-1.48, 10.7, 17.02], [-4.39, 11.85, 17.03], [-5.89, 5.83, 18.35], [-2.91, 7.1, 18.43], [-1.45, 3.54, 19.94], [-1.51, 9.39, 20.02], [-2.93, 8.29, 21.33], [-0.02, 7.14, 21.35], [-2.93, 5.98, 21.37], [-4.43, 12.01, 22.69], [-4.37, 3.6, 22.77], [-2.91, 7.17, 24.28], [-0.06, 8.44, 24.36], [-1.47, 9.55, 25.67], [-1.48, 3.57, 25.69], [-4.39, 4.72, 25.71], [-3.0, 5.84, 27.04], [-5.89, 7.1, 27.13], [-1.42, 10.65, 28.64], [-1.38, 2.3, 28.85], [0.11, 8.38, 30.11], [-8.55, 7.53, 31.71], [-6.03, 6.14, 30.07], [-4.65, 4.98, 31.19], [-4.64, 10.79, 31.92], [-7.38, 9.59, 53.48], [-7.33, 9.73, 51.83], [-6.67, 11.33, 51.59], [-0.37, 2.91, 51.24], [-5.95, 13.07, 49.38], [0.34, 4.65, 49.05], [1.0, 6.25, 48.81], [1.05, 6.38, 47.14], [-6.73, 11.14, 46.49], [-6.78, 11.0, 44.82], [-5.97, 12.96, 44.59], [0.38, 4.74, 44.24], [-6.69, 11.24, 42.4], [-0.34, 3.03, 42.06], [0.47, 4.98, 41.83], [0.42, 4.83, 40.16], [-7.36, 9.6, 39.49], [-7.29, 9.72, 37.84], [-6.62, 11.35, 37.64], [-0.31, 2.97, 37.21], [-6.01, 12.88, 35.48], [0.24, 4.72, 34.67], [1.01, 6.29, 34.91], [1.37, 6.78, 33.3], [-5.92, 13.16, 53.48], [-5.87, 13.29, 51.83], [-8.13, 7.76, 51.59], [1.09, 6.48, 51.24], [-7.41, 9.5, 49.38], [-1.12, 1.09, 49.05], [-0.46, 2.68, 48.81], [-0.41, 2.81, 47.14], [-8.19, 7.57, 46.49], [-8.24, 7.43, 44.82], [-7.43, 9.39, 44.59], [-1.08, 1.17, 44.24], [-8.15, 7.68, 42.4], [1.12, 6.59, 42.06], [-0.99, 1.42, 41.83], [-1.04, 1.27, 40.16], [-5.9, 13.16, 39.49], [-5.86, 13.27, 37.83], [-8.09, 7.75, 37.58], [1.06, 6.48, 37.16], [-7.34, 9.72, 35.4], [-0.93, 1.06, 35.33], [-0.41, 2.66, 34.94], [-0.39, 2.45, 33.17], [-0.57, 7.21, 53.48], [-0.52, 7.35, 51.83], [0.14, 8.95, 51.59], [-2.32, 7.67, 51.24], [-2.06, 3.56, 49.38], [-1.61, 9.41, 49.05], [-3.86, 3.87, 48.81], [-3.81, 4.0, 47.14], [0.08, 8.76, 46.49], [0.03, 8.62, 44.82], [-2.08, 3.45, 44.59], [-1.57, 9.5, 44.24], [0.12, 8.87, 42.4], [-2.29, 7.78, 42.06], [-1.48, 9.74, 41.83], [-1.52, 9.59, 40.16], [-0.55, 7.22, 39.49], [-0.53, 7.36, 37.85], [0.15, 8.98, 37.58], [-2.31, 7.67, 37.25], [-2.0, 3.49, 35.45], [-1.72, 9.45, 35.06], [-3.82, 3.85, 34.88], [-3.41, 3.71, 33.2], [-2.03, 3.64, 53.48], [-1.98, 3.78, 51.83], [-1.32, 5.38, 51.59], [-3.78, 4.1, 51.24], [-0.6, 7.12, 49.38], [-3.07, 5.84, 49.05], [-2.4, 7.44, 48.81], [-2.35, 7.57, 47.14], [-1.38, 5.19, 46.49], [-1.43, 5.06, 44.82], [-0.62, 7.02, 44.59], [-3.03, 5.93, 44.24], [-1.34, 5.3, 42.4], [-3.75, 4.21, 42.06], [-2.94, 6.17, 41.83], [-2.98, 6.02, 40.16], [-2.01, 3.65, 39.49], [-1.96, 3.77, 37.83], [-1.32, 5.39, 37.57], [-3.77, 4.17, 37.1], [-0.61, 7.21, 35.24], [-2.91, 5.82, 34.77], [-2.39, 7.49, 34.61], [-2.43, 7.74, 32.89], [-3.98, 8.4, 53.48], [-3.92, 8.54, 51.83], [-3.26, 10.14, 51.59], [-5.72, 8.86, 51.24], [-5.47, 4.75, 49.38], [-5.01, 10.6, 49.05], [-4.35, 12.2, 48.81], [-4.3, 12.33, 47.14], [-3.32, 9.95, 46.49], [-3.37, 9.81, 44.82], [-5.49, 4.64, 44.59], [-4.97, 10.68, 44.24], [-3.29, 10.06, 42.4], [-5.69, 8.97, 42.06], [-4.88, 10.93, 41.83], [-4.93, 10.78, 40.16], [-3.95, 8.41, 39.49], [-3.9, 8.54, 37.84], [-3.22, 10.15, 37.56], [-5.64, 8.97, 37.12], [-5.39, 4.88, 35.02], [-4.81, 10.7, 34.64], [-4.21, 12.74, 34.87], [-4.53, 12.94, 33.14], [-5.43, 4.83, 53.48], [-5.38, 4.97, 51.83], [-4.72, 6.57, 51.59], [-4.26, 12.42, 51.24], [-4.01, 8.31, 49.38], [-6.47, 7.03, 49.05], [-5.81, 8.63, 48.81], [-5.76, 8.76, 47.14], [-4.78, 6.38, 46.49], [-4.83, 6.24, 44.82], [-4.03, 8.21, 44.59], [-6.43, 7.12, 44.24], [-4.74, 6.49, 42.4], [-4.23, 12.54, 42.06], [-6.34, 7.36, 41.83], [-6.39, 7.21, 40.16], [-5.41, 4.84, 39.49], [-5.37, 4.97, 37.84], [-4.73, 6.6, 37.57], [-4.2, 12.46, 37.11], [-4.02, 8.2, 35.24], [-6.56, 7.26, 35.15], [-5.64, 9.08, 34.81], [-5.91, 8.85, 33.11]], "relaxed_positions_A": [[-0.11, 0.2, 7.02], [-5.95, 8.42, 7.0], [-7.28, 9.61, 8.31], [-4.4, 10.61, 8.5], [1.49, 4.75, 8.21], [-5.9, 12.97, 9.65], [-0.03, 7.07, 9.76], [-7.28, 10.68, 11.24], [-4.42, 9.38, 11.34], [-5.85, 8.29, 12.66], [-2.94, 7.14, 12.68], [-0.01, 5.98, 12.7], [1.4, 4.88, 14.01], [-1.45, 3.6, 14.09], [-5.83, 7.17, 15.6], [-0.06, 1.31, 15.68], [-4.39, 9.55, 17.0], [1.44, 3.57, 17.02], [-1.47, 4.72, 17.03], [-0.06, 5.83, 18.35], [-5.83, 14.24, 18.43], [-4.37, 10.67, 19.94], [-7.35, 9.39, 20.02], [-0.01, 1.15, 21.33], [-5.86, 7.14, 21.35], [-5.85, 13.12, 21.37], [-1.51, 4.88, 22.69], [1.47, 3.6, 22.77], [0.01, 0.03, 24.28], [-5.89, 8.44, 24.36], [-7.31, 9.55, 25.67], [-4.4, 10.7, 25.69], [1.45, 4.72, 25.71], [-5.9, 12.96, 27.01], [0.05, 7.14, 27.19], [-7.3, 10.71, 28.58], [-4.34, 9.55, 28.97], [-5.94, 8.37, 29.77], [-2.96, 7.38, 30.61], [-0.08, 6.17, 30.23], [1.34, 4.95, 31.18], [-1.64, 3.95, 31.61], [-3.03, 7.34, 7.02], [-0.11, 8.42, 7.0], [-1.44, 9.61, 8.31], [-1.49, 3.48, 8.5], [-4.35, 4.75, 8.21], [-2.98, 5.84, 9.65], [-5.87, 7.07, 9.76], [-1.44, 10.68, 11.24], [-1.51, 2.25, 11.34], [-0.01, 8.29, 12.66], [2.9, 7.14, 12.68], [-5.85, 5.98, 12.7], [-4.43, 4.88, 14.01], [-4.37, 10.74, 14.09], [0.01, 7.17, 15.6], [-2.97, 8.44, 15.68], [-1.47, 2.42, 17.0], [-1.48, 10.7, 17.02], [-4.39, 11.85, 17.03], [-5.89, 5.83, 18.35], [-2.91, 7.1, 18.43], [-1.45, 3.54, 19.94], [-1.51, 9.39, 20.02], [-2.93, 8.29, 21.33], [-0.02, 7.14, 21.35], [-2.93, 5.98, 21.37], [-4.43, 12.01, 22.69], [-4.37, 3.6, 22.77], [-2.91, 7.17, 24.28], [-0.06, 8.44, 24.36], [-1.47, 9.55, 25.67], [-1.48, 3.57, 25.69], [-4.39, 4.72, 25.71], [-3.0, 5.85, 27.05], [-5.9, 7.06, 27.07], [-1.38, 10.61, 28.56], [-1.41, 2.32, 28.94], [0.01, 8.36, 30.07], [-8.65, 7.6, 31.77], [-6.12, 6.33, 30.34], [-4.75, 4.96, 31.07], [-4.76, 10.79, 32.01], [-7.46, 9.63, 53.48], [-7.41, 9.76, 51.83], [-6.75, 11.37, 51.59], [-0.46, 2.95, 51.24], [-6.04, 13.11, 49.38], [0.26, 4.69, 49.05], [0.92, 6.29, 48.81], [0.97, 6.42, 47.14], [-6.81, 11.18, 46.49], [-6.86, 11.04, 44.82], [-6.06, 13.0, 44.59], [0.3, 4.78, 44.24], [-6.77, 11.28, 42.4], [-0.43, 3.06, 42.06], [0.39, 5.02, 41.83], [0.34, 4.87, 40.16], [-7.44, 9.64, 39.49], [-7.37, 9.75, 37.84], [-6.69, 11.38, 37.66], [-0.38, 3.04, 37.23], [-6.12, 12.94, 35.5], [0.18, 4.76, 34.65], [0.94, 6.37, 34.91], [1.22, 6.85, 33.28], [-6.0, 13.2, 53.48], [-5.95, 13.33, 51.83], [-8.21, 7.8, 51.59], [1.0, 6.52, 51.24], [-7.5, 9.54, 49.38], [-1.2, 1.12, 49.05], [-0.54, 2.72, 48.81], [-0.49, 2.85, 47.14], [-8.27, 7.61, 46.49], [-8.32, 7.47, 44.82], [-7.52, 9.43, 44.59], [-1.16, 1.21, 44.24], [-8.23, 7.72, 42.4], [1.03, 6.63, 42.06], [-1.07, 1.45, 41.83], [-1.12, 1.3, 40.16], [-5.98, 13.2, 39.49], [-5.95, 13.31, 37.83], [-8.17, 7.8, 37.59], [1.01, 6.54, 37.21], [-7.43, 9.72, 35.43], [-1.03, 1.13, 35.29], [-0.47, 2.75, 34.92], [-0.47, 2.52, 33.15], [-0.65, 7.25, 53.48], [-0.6, 7.39, 51.83], [0.06, 8.99, 51.59], [-2.4, 7.71, 51.24], [-2.15, 3.6, 49.38], [-1.69, 9.45, 49.05], [-3.94, 3.91, 48.81], [-3.89, 4.04, 47.14], [-0.0, 8.8, 46.49], [-0.05, 8.66, 44.82], [-2.16, 3.49, 44.59], [-1.65, 9.53, 44.24], [0.04, 8.9, 42.4], [-2.37, 7.82, 42.06], [-1.56, 9.78, 41.83], [-1.61, 9.63, 40.16], [-0.63, 7.26, 39.49], [-0.62, 7.37, 37.83], [0.07, 9.01, 37.6], [-2.39, 7.78, 37.17], [-2.06, 3.54, 35.48], [-1.69, 9.54, 34.97], [-3.75, 4.27, 34.88], [-3.51, 3.96, 33.2], [-2.11, 3.68, 53.48], [-2.06, 3.82, 51.83], [-1.4, 5.42, 51.59], [-3.86, 4.14, 51.24], [-0.69, 7.16, 49.38], [-3.15, 5.88, 49.05], [-2.49, 7.48, 48.81], [-2.43, 7.61, 47.14], [-1.46, 5.23, 46.49], [-1.51, 5.09, 44.82], [-0.71, 7.05, 44.59], [-3.11, 5.97, 44.24], [-1.42, 5.34, 42.4], [-3.83, 4.25, 42.06], [-3.02, 6.21, 41.83], [-3.07, 6.06, 40.16], [-2.09, 3.69, 39.49], [-2.05, 3.79, 37.83], [-1.42, 5.45, 37.6], [-3.84, 4.22, 37.13], [-0.67, 7.2, 35.4], [-3.03, 5.96, 34.93], [-2.36, 7.86, 34.76], [-2.46, 7.81, 33.02], [-4.06, 8.44, 53.48], [-4.0, 8.58, 51.83], [-3.35, 10.18, 51.59], [-5.81, 8.9, 51.24], [-5.55, 4.78, 49.38], [-5.09, 10.64, 49.05], [-4.43, 12.24, 48.81], [-4.38, 12.37, 47.14], [-3.41, 9.99, 46.49], [-3.46, 9.85, 44.82], [-5.57, 4.68, 44.59], [-5.05, 10.72, 44.24], [-3.37, 10.09, 42.4], [-5.78, 9.01, 42.06], [-4.96, 10.97, 41.83], [-5.01, 10.82, 40.16], [-4.04, 8.45, 39.49], [-3.99, 8.57, 37.83], [-3.32, 10.21, 37.58], [-5.73, 8.99, 37.14], [-5.51, 4.87, 35.19], [-4.95, 10.74, 34.59], [-4.37, 12.54, 34.86], [-4.58, 12.93, 33.15], [-5.52, 4.87, 53.48], [-5.46, 5.01, 51.83], [-4.81, 6.61, 51.59], [-4.35, 12.46, 51.24], [-4.09, 8.35, 49.38], [-6.55, 7.07, 49.05], [-5.89, 8.67, 48.81], [-5.84, 8.8, 47.14], [-4.87, 6.42, 46.49], [-4.91, 6.28, 44.82], [-4.11, 8.24, 44.59], [-6.51, 7.16, 44.24], [-4.83, 6.53, 42.4], [-4.32, 12.58, 42.06], [-6.42, 7.4, 41.83], [-6.47, 7.25, 40.16], [-5.5, 4.88, 39.49], [-5.46, 5.0, 37.83], [-4.81, 6.64, 37.59], [-4.29, 12.52, 37.12], [-4.1, 8.33, 35.29], [-6.61, 7.24, 35.08], [-5.82, 8.88, 34.79], [-5.97, 8.84, 33.05]], "largest_force_eV_per_A": 0.092}, "notes_on_the_results": {"warnings": ["The joined cell has next to no gap in r²SCAN, so the offsets depend on how the states there are filled.", "The joined cell has rearranged, moving an atom of Sr in Sr₃P₄ by 1.8 Å, and another search could end elsewhere."]}, "run_times": ["structure search with the learned potential PET-MAD and D3 (228 atoms): 854 s on 16 vCPUs (AMD EPYC).", "r²SCAN+rVV10 potentials and edges of a bulk crystal in our DFT code, 2 runs (14 to 16 atoms): 6 to 8 s each on 16 vCPUs (AMD EPYC).", "HSE06 band edges of a bulk crystal in our DFT code, 2 runs (14 to 16 atoms): 13 to 17 s each on 16 vCPUs (AMD EPYC, Intel Xeon).", "r²SCAN+rVV10 relaxation of a slab in our DFT code, 4 runs (84 to 228 atoms): 91 to 3,787 s each on 16 vCPUs (Intel Xeon).", "r²SCAN+rVV10 single point of a slab in our DFT code, 3 runs (84 to 228 atoms): 107 to 1,154 s each on 16 vCPUs (Intel Xeon)."]}